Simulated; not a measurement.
{"property": "energy of slip along a plane", "host": "Cu3Ge", "host_structure": "D0a", "slip": "slip by [0 1 0] on (0 0 1)", "series": ["The slip by [0 1 0] on (0 0 1) in D0a crystals", "Slip in D0a Cu3Ge"], "definition": "It's the generalised stacking-fault energy: the excess over the perfect crystal, for each unit of area, as the crystal above a plane slips on that below. Its highest value is the unstable fault energy, and isn't a dislocation's Peierls barrier. On the straight path the atoms and the cell relax only along the normal. Its second half mirrors its first. On the free path they also relax sideways, at right angles to the vector. No atom relaxes along the vector, and the plane keeps its smallest cell, so a lower route may exist. This slip was chosen for its wide gap and short vector, and needn't be one that the crystal uses. Where the plane has unlike gaps between its layers of atoms, the curve is for one of them, which the structure shows.", "method": "r²SCAN, with plane waves and PAW, in a leaning periodic cell of 40 atoms with no vacuum, and one slip plane in its 23 Å. The learned potential PET-MAD mapped 165 shifts, up to 1.5 Å to either side of the straight path, in each of 3 gaps between atomic planes, and chose the gap. Its lowest route gave the free path's starts. The plane waves faded out smoothly about a cutoff of 450 eV, with Gaussian smearing of 0.2 eV, and energies are taken to zero width. It was relaxed on 8×6×1 k-points, and its energy is on 14×11×2 (generalised). The DFT code's search for lower electronic states ran on each final structure, on the coarser mesh, and included magnetic ones. PBEsol, RPBE and LDA repeated the highest points as single points on r²SCAN's structures, at 360, 360 and 360 eV. The structures were scaled by 0.996 for PBEsol, 1.026 for RPBE and 0.985 for LDA, which brings the pure host to that functional's own volume. There is no spin–orbit coupling, and no vibration or temperature. Neighbours are listed out to 3.12 Å, or to 1.22 times the nearest one's distance if that is more.", "known_errors": "The energy of slip hasn't been checked against measurements. Cells half as long again moved six curves' tops by 0.3% on average. A search on a wider grid, with about four times the points, found no lower unbroken path for any of 20 curves drawn at random.", "doubts": ["Some of these results are doubtful; see the notes after them."], "geometry_r2SCAN": {"vector_in_the_printed_cells_ang": [-4.17, 0.0, 0.0], "its_length_ang": 4.17, "gap_between_the_atomic_planes_ang": 1.481}, "straight_path": {"highest_energy_mJ_per_m2": {"r2SCAN": 1246, "PBEsol": 1342, "RPBE": 1011, "LDA": 1388}, "its_share_of_the_vector": 0.5, "steepest_slope_r2SCAN_GPa": 11.13, "curve_r2SCAN": {"share_of_the_vector": [0.062, 0.125, 0.188, 0.25, 0.312, 0.375, 0.438, 0.5], "energy_mJ_per_m2": [117, 374, 649, 894, 1078, 1183, 1230, 1246], "restoring_stress_GPa": [8.48, 11.14, 10.6, 8.63, 5.49, 2.72, 1.09, 0.0], "expansion_along_the_normal_ang": [0.02, 0.06, 0.27, 0.45, 0.59, 0.67, 0.69], "shortest_distance_across_the_plane_ang": ["Cu–Cu 2.40", "Cu–Cu 2.35", "Cu–Cu 2.34", "Cu–Cu 2.36", "Cu–Cu 2.39", "Cu–Cu 2.42", "Cu–Cu 2.43", "Cu–Cu 2.44"]}, "at_the_highest_point_r2SCAN": {"on_the_coarser_mesh_mJ_per_m2": 1287, "nearest_inequivalent_atoms": [{"element": "Cu", "height_ang": -4.11, "neighbours_ang": "2 Ge at 2.555, 2 Cu at 2.557, 2 Cu at 2.584, 1 Ge at 2.587, 1 Cu at 2.602, 1 Cu at 2.622, 1 Cu at 2.632, 1 Cu at 2.639, 1 Ge at 2.768", "bader_charge_e": 0.02}, {"element": "Cu", "height_ang": -3.44, "neighbours_ang": "6 Cu at 2.557, 2 Cu at 2.570, 2 Ge at 2.617, 2 Ge at 2.728", "bader_charge_e": 0.03}, {"element": "Ge", "height_ang": -3.41, "neighbours_ang": "6 Cu at 2.556, 2 Cu at 2.584, 2 Cu at 2.617, 2 Cu at 2.627", "bader_charge_e": -0.09}, {"element": "Cu", "height_ang": -1.82, "neighbours_ang": "4 Cu at 2.537, 2 Ge at 2.621, 2 Ge at 2.627, 2 Cu at 2.639", "bader_charge_e": 0.06}, {"element": "Ge", "height_ang": -1.68, "neighbours_ang": "4 Cu at 2.500, 2 Cu at 2.621, 2 Cu at 2.728, 2 Cu at 2.768", "bader_charge_e": -0.06}, {"element": "Cu", "height_ang": -1.22, "neighbours_ang": "1 Cu at 2.438, 2 Ge at 2.500, 2 Cu at 2.537, 1 Ge at 2.559, 1 Cu at 2.570, 1 Cu at 2.602, 1 Cu at 2.632", "bader_charge_e": 0.0}], "cell_ang": [[4.17, 0.0, 0.0], [0.0, 5.235, 0.0], [-2.085, 0.0, 23.342]], "atoms_ang": ["Cu 0.000 1.316 0.849", "Cu 0.000 3.919 0.849", "Ge 2.085 2.617 1.578", "Cu 2.085 0.000 1.616", "Cu 0.000 2.617 3.127", "Ge 0.000 0.000 3.176", "Cu 2.085 1.301 3.877", "Cu 2.085 3.933 3.877", "Cu 0.000 1.316 5.403", "Cu 0.000 3.919 5.403", "Ge 2.085 2.617 6.101", "Cu 2.085 0.000 6.079", "Cu 0.000 2.617 7.699", "Ge 0.000 0.000 7.839", "Cu 2.085 1.301 8.295", "Cu 2.085 3.933 8.295", "Cu 2.085 1.316 10.733", "Cu 2.085 3.919 10.733", "Ge 0.000 2.617 11.189", "Cu 0.000 0.000 11.329", "Cu 2.085 2.617 12.949", "Ge 2.085 0.000 12.927", "Cu 0.000 1.301 13.625", "Cu 0.000 3.933 13.625", "Cu 2.085 1.316 15.151", "Cu 2.085 3.919 15.151", "Ge 0.000 2.617 15.852", "Cu 0.000 0.000 15.901", "Cu 2.085 2.617 17.412", "Ge 2.085 0.000 17.450", "Cu 0.000 1.301 18.179", "Cu 0.000 3.933 18.179", "Cu 2.085 1.316 19.661", "Cu 2.085 3.919 19.661", "Ge 0.000 2.617 20.392", "Cu 0.000 0.000 20.444", "Cu 2.085 2.617 21.926", "Ge 2.085 0.000 21.978", "Cu 0.000 1.301 22.709", "Cu 0.000 3.933 22.709"]}}, "free_path": {"highest_energy_mJ_per_m2": {"r2SCAN": 796, "PBEsol": 829, "RPBE": 624, "LDA": 854}, "agreement": "The methods agree on the sign. They span 230, or 30% of their mean size.", "its_share_of_the_vector": 0.5, "curve_r2SCAN": {"share_of_the_vector": [0.062, 0.125, 0.188, 0.25, 0.312, 0.375, 0.438, 0.5, 0.562, 0.625, 0.688, 0.75, 0.812, 0.875, 0.938], "energy_mJ_per_m2": [117, 412, 409, 480, 598, 714, 778, 796, 778, 714, 598, 480, 409, 412, 117], "restoring_stress_GPa": [8.43, 4.69, 1.77, 3.92, 4.93, 3.52, 1.52, 0.0, -1.52, -3.52, -4.93, -3.92, -1.77, -4.69, -8.43], "expansion_along_the_normal_ang": [0.02, 0.16, 0.17, 0.17, 0.2, 0.29, 0.38, 0.41, 0.38, 0.29, 0.2, 0.17, 0.17, 0.16, 0.02], "move_to_the_side_ang": [0.0, 0.59, 1.26, 1.28, 1.28, 1.28, 1.29, 1.29, 1.29, 1.28, 1.28, 1.28, 1.26, 0.59, 0.0], "shortest_distance_across_the_plane_ang": ["Cu–Cu 2.40", "Cu–Cu 2.41", "Cu–Cu 2.52", "Cu–Cu 2.47", "Cu–Cu 2.44", "Cu–Cu 2.44", "Cu–Cu 2.45", "Cu–Cu 2.45", "Cu–Cu 2.45", "Cu–Cu 2.44", "Cu–Cu 2.44", "Cu–Cu 2.47", "Cu–Cu 2.52", "Cu–Cu 2.41", "Cu–Cu 2.40"]}, "at_the_highest_point_r2SCAN": {"on_the_coarser_mesh_mJ_per_m2": 834, "nearest_inequivalent_atoms": [{"element": "Cu", "height_ang": -1.66, "neighbours_ang": "4 Cu at 2.534, 1 Ge at 2.608, 1 Ge at 2.627, 2 Ge at 2.644, 1 Cu at 2.669, 1 Cu at 2.687", "bader_charge_e": 0.09}, {"element": "Cu", "height_ang": -1.1, "neighbours_ang": "1 Cu at 2.479, 1 Cu at 2.513, 2 Ge at 2.520, 2 Cu at 2.532, 1 Ge at 2.549, 1 Cu at 2.566, 1 Cu at 2.604, 1 Cu at 2.631", "bader_charge_e": -0.01}, {"element": "Cu", "height_ang": 1.01, "neighbours_ang": "1 Cu at 2.449, 1 Cu at 2.479, 2 Ge at 2.529, 2 Cu at 2.535, 1 Ge at 2.592, 1 Cu at 2.595, 1 Cu at 2.604, 1 Cu at 2.631", "bader_charge_e": -0.01}, {"element": "Cu", "height_ang": 1.05, "neighbours_ang": "1 Cu at 2.479, 1 Cu at 2.513, 2 Ge at 2.520, 2 Cu at 2.533, 1 Ge at 2.549, 1 Cu at 2.566, 1 Cu at 2.604, 1 Cu at 2.631", "bader_charge_e": 0.0}, {"element": "Ge", "height_ang": 1.6, "neighbours_ang": "2 Cu at 2.520, 2 Cu at 2.529, 1 Cu at 2.608, 1 Cu at 2.627, 2 Cu at 2.661, 2 Cu at 2.687", "bader_charge_e": -0.06}, {"element": "Cu", "height_ang": 1.62, "neighbours_ang": "4 Cu at 2.534, 1 Ge at 2.608, 1 Ge at 2.627, 2 Ge at 2.642, 1 Cu at 2.668, 1 Cu at 2.686", "bader_charge_e": 0.09}], "cell_ang": [[4.17, 0.0, 0.0], [0.0, 5.235, 0.0], [-2.085, -1.289, 23.064]], "atoms_ang": ["Cu 0.000 1.218 0.838", "Cu 0.000 3.817 0.838", "Ge 2.085 2.520 1.570", "Cu 2.085 -0.100 1.605", "Cu 0.000 2.520 3.120", "Ge 0.000 -0.100 3.159", "Cu 2.085 1.206 3.869", "Cu 2.085 3.828 3.872", "Cu 0.000 1.215 5.386", "Cu 0.000 3.832 5.394", "Ge 2.085 2.524 6.102", "Cu 2.085 -0.101 6.083", "Cu 0.000 2.535 7.728", "Ge 0.000 -0.092 7.736", "Cu 2.085 1.212 8.288", "Cu 2.085 3.843 8.334", "Cu 2.085 -0.085 10.440", "Cu 2.085 2.519 10.394", "Ge 0.000 1.219 10.991", "Cu 0.000 3.826 11.003", "Cu 2.085 1.228 12.645", "Ge 2.085 3.838 12.626", "Cu 0.000 -0.088 13.342", "Cu 0.000 2.530 13.334", "Cu 2.085 -0.078 14.859", "Cu 2.085 2.535 14.856", "Ge 0.000 1.227 15.569", "Cu 0.000 3.843 15.608", "Cu 2.085 1.228 17.123", "Ge 2.085 3.842 17.158", "Cu 0.000 -0.091 17.889", "Cu 0.000 2.545 17.890", "Cu 2.085 -0.075 19.374", "Cu 2.085 2.531 19.372", "Ge 0.000 1.230 20.101", "Cu 0.000 3.844 20.155", "Cu 2.085 1.229 21.637", "Ge 2.085 3.843 21.691", "Cu 0.000 -0.087 22.417", "Cu 0.000 2.542 22.420"]}}, "perfect_crystal_r2SCAN": {"space_group": "Pmmn (59)", "unstrained_cell_to_which_the_indices_refer": {"a_ang": 5.235, "b_ang": 4.17, "c_ang": 4.53, "alpha": 90.0, "beta": 90.0, "gamma": 90.0}, "bulk_modulus_at_fixed_shape_and_sites_GPa": 144, "atoms": [{"element": "Cu", "neighbours_ang": "2 Cu at 2.557, 2 Ge at 2.564, 1 Ge at 2.574, 2 Cu at 2.586, 1 Cu at 2.602, 1 Cu at 2.609, 1 Cu at 2.615, 1 Cu at 2.632, 1 Ge at 2.666", "bader_charge_e": 0.04}, {"element": "Ge", "neighbours_ang": "4 Cu at 2.564, 2 Cu at 2.574, 2 Cu at 2.591, 2 Cu at 2.618, 2 Cu at 2.666", "bader_charge_e": -0.11}, {"element": "Cu", "neighbours_ang": "4 Cu at 2.586, 2 Ge at 2.591, 2 Cu at 2.609, 2 Cu at 2.615, 2 Ge at 2.618", "bader_charge_e": 0.04}]}, "notes_on_the_results": {"doubts": ["The free path has a cusp or a jump between two of its points, so its true top may lie between them."]}, "run_times": ["r²SCAN relaxation of the perfect crystal, in the DFT code (8 atoms): 135 s on 8 vCPUs (AMD EPYC).", "a search of paths of slip on the learned potential PET-MAD (24 atoms): 118 s on 16 vCPUs (AMD EPYC).", "r²SCAN single points of the perfect crystal, in the DFT code (40 atoms): 234 s on 8 vCPUs (AMD EPYC).", "r²SCAN relaxations and single points along a slip, in the DFT code, 24 runs (40 atoms): 271 to 3,296 s each on 16 vCPUs (AMD EPYC, Intel Xeon).", "PBEsol search for the perfect crystal's volume, in the DFT code (8 atoms): 39 s on 8 vCPUs (AMD EPYC).", "PBEsol single points on r²SCAN's structures, in the DFT code (40 atoms): 890 s on 16 vCPUs (Intel Xeon).", "RPBE search for the perfect crystal's volume, in the DFT code (8 atoms): 53 s on 8 vCPUs (AMD EPYC).", "RPBE single points on r²SCAN's structures, in the DFT code (40 atoms): 1,614 s on 16 vCPUs (Intel Xeon).", "LDA search for the perfect crystal's volume, in the DFT code (8 atoms): 39 s on 8 vCPUs (AMD EPYC).", "LDA single points on r²SCAN's structures, in the DFT code (40 atoms): 273 s on 16 vCPUs (AMD EPYC)."]}